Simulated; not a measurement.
{"series": "The (111) films of Cu (fcc)", "what_changes": "the thickness", "about": "These values are gathered from the members' own records, and the series may have further members that aren't given here. A pair of members is compared in the methods that have both. The methods disagree on it if two put it in opposite orders, each by more than any stated margin, and it's otherwise too close to tell if one is within that margin. Signs are counted likewise. A percentage is null where the mean size is within the margin. Agreement between methods doesn't show that they're right.", "quantities": [{"quantity": "the ballistic conductance per area along [10-1], in 1/(fΩ m²)", "methods_and_checks": ["Plane-wave DFT in VASP, for perfect, free-standing cuts through the crystal, relaxed in r²SCAN in their shortest repeat, and scaled to each other method's lattice. Sizes are nominal. The ballistic conductance counts the open channels at 300 K, and isn't a resistivity. It hasn't been checked against measurements."], "members": [{"member": "0.21 nm, of Cu", "r²SCAN": 1.34, "PBEsol": 1.36, "RPBE": 1.27}, {"member": "0.41 nm, of Cu2", "r²SCAN": 1.3, "PBEsol": 1.32, "RPBE": 1.23}, {"member": "0.62 nm, of Cu3", "r²SCAN": 1.31, "PBEsol": 1.32, "RPBE": 1.22}, {"member": "0.83 nm, of Cu4", "r²SCAN": 1.24, "PBEsol": 1.25, "RPBE": 1.17}, {"member": "1.24 nm, of Cu6", "r²SCAN": 1.22, "PBEsol": 1.23, "RPBE": 1.15}, {"member": "1.45 nm, of Cu7", "r²SCAN": 1.22, "PBEsol": 1.23, "RPBE": 1.15}, {"member": "1.86 nm, of Cu9", "r²SCAN": 1.19, "PBEsol": 1.2, "RPBE": 1.13}, {"member": "2.27 nm, of Cu11", "r²SCAN": 1.19, "PBEsol": 1.2, "RPBE": 1.13}, {"member": "3.10 nm, of Cu15", "r²SCAN": 1.17, "PBEsol": 1.18, "RPBE": 1.11}, {"member": "3.92 nm, of Cu19", "r²SCAN": 1.17, "PBEsol": 1.18, "RPBE": 1.11}, {"member": "4.95 nm, of Cu24", "r²SCAN": 1.15, "PBEsol": 1.16, "RPBE": 1.1}], "agreement": {"margin": 0.04, "all methods": {"on_each_member's_sign": {"agree": 11, "disagree": 0}, "on_each_pair's_order": {"agree": 29, "disagree": 0, "too_close_to_tell": 26}}, "PBEsol against r²SCAN": {"on_each_member's_sign": {"agree": 11, "disagree": 0}, "on_each_pair's_order": {"agree": 35, "disagree": 0, "too_close_to_tell": 20}, "mean_difference": 0.0118, "mean_absolute_difference_as_percent_of_the_mean_size": 1.0, "mean_absolute_difference_in_changes_between_members_as_percent_of_their_mean_size": 4.4}, "RPBE against r²SCAN": {"on_each_member's_sign": {"agree": 11, "disagree": 0}, "on_each_pair's_order": {"agree": 29, "disagree": 0, "too_close_to_tell": 26}, "mean_difference": -0.0664, "mean_absolute_difference_as_percent_of_the_mean_size": 5.4, "mean_absolute_difference_in_changes_between_members_as_percent_of_their_mean_size": 14.8}}}, {"quantity": "the ballistic conductance per area along [1-21], in 1/(fΩ m²)", "methods_and_checks": ["Plane-wave DFT in VASP, for perfect, free-standing cuts through the crystal, relaxed in r²SCAN in their shortest repeat, and scaled to each other method's lattice. Sizes are nominal. The ballistic conductance counts the open channels at 300 K, and isn't a resistivity. It hasn't been checked against measurements."], "members": [{"member": "0.21 nm, of Cu", "r²SCAN": 1.23, "PBEsol": 1.23, "RPBE": 1.16}, {"member": "0.41 nm, of Cu2", "r²SCAN": 1.22, "PBEsol": 1.23, "RPBE": 1.15}, {"member": "0.62 nm, of Cu3", "r²SCAN": 1.2, "PBEsol": 1.21, "RPBE": 1.12}, {"member": "0.83 nm, of Cu4", "r²SCAN": 1.15, "PBEsol": 1.16, "RPBE": 1.08}, {"member": "1.24 nm, of Cu6", "r²SCAN": 1.13, "PBEsol": 1.14, "RPBE": 1.07}, {"member": "1.45 nm, of Cu7", "r²SCAN": 1.13, "PBEsol": 1.14, "RPBE": 1.07}, {"member": "1.86 nm, of Cu9", "r²SCAN": 1.11, "PBEsol": 1.12, "RPBE": 1.05}, {"member": "2.27 nm, of Cu11", "r²SCAN": 1.11, "PBEsol": 1.11, "RPBE": 1.05}, {"member": "3.10 nm, of Cu15", "r²SCAN": 1.09, "PBEsol": 1.1, "RPBE": 1.04}, {"member": "3.92 nm, of Cu19", "r²SCAN": 1.09, "PBEsol": 1.1, "RPBE": 1.03}, {"member": "4.95 nm, of Cu24", "r²SCAN": 1.07, "PBEsol": 1.08, "RPBE": 1.02}], "agreement": {"margin": 0.03, "all methods": {"on_each_member's_sign": {"agree": 11, "disagree": 0}, "on_each_pair's_order": {"agree": 31, "disagree": 0, "too_close_to_tell": 24}}, "PBEsol against r²SCAN": {"on_each_member's_sign": {"agree": 11, "disagree": 0}, "on_each_pair's_order": {"agree": 36, "disagree": 0, "too_close_to_tell": 19}, "mean_difference": 0.00818, "mean_absolute_difference_as_percent_of_the_mean_size": 0.7, "mean_absolute_difference_in_changes_between_members_as_percent_of_their_mean_size": 5.1}, "RPBE against r²SCAN": {"on_each_member's_sign": {"agree": 11, "disagree": 0}, "on_each_pair's_order": {"agree": 31, "disagree": 0, "too_close_to_tell": 24}, "mean_difference": -0.0627, "mean_absolute_difference_as_percent_of_the_mean_size": 5.5, "mean_absolute_difference_in_changes_between_members_as_percent_of_their_mean_size": 16.0}}}, {"quantity": "the excess energy over the bulk and any surplus element, for the nominal surface, as a mean of both faces, in J/m²", "methods_and_checks": ["Plane-wave DFT in VASP, for perfect, free-standing cuts through the crystal, relaxed in r²SCAN in their shortest repeat, and scaled to each other method's lattice. Sizes are nominal. The ballistic conductance counts the open channels at 300 K, and isn't a resistivity. It hasn't been checked against measurements."], "members": [{"member": "0.21 nm, of Cu", "r²SCAN": 1.35, "PBEsol": 1.42, "RPBE": 0.91}, {"member": "0.41 nm, of Cu2", "r²SCAN": 1.53, "PBEsol": 1.61, "RPBE": 1.08}, {"member": "0.62 nm, of Cu3", "r²SCAN": 1.54, "PBEsol": 1.61, "RPBE": 1.09}, {"member": "0.83 nm, of Cu4", "r²SCAN": 1.54, "PBEsol": 1.61, "RPBE": 1.09}, {"member": "1.24 nm, of Cu6", "r²SCAN": 1.54, "PBEsol": 1.61, "RPBE": 1.09}, {"member": "1.45 nm, of Cu7", "r²SCAN": 1.54, "PBEsol": 1.61, "RPBE": 1.09}, {"member": "1.86 nm, of Cu9", "r²SCAN": 1.54, "PBEsol": 1.61, "RPBE": 1.09}, {"member": "2.27 nm, of Cu11", "r²SCAN": 1.54, "PBEsol": 1.61, "RPBE": 1.09}, {"member": "3.10 nm, of Cu15", "r²SCAN": 1.55, "PBEsol": 1.62, "RPBE": 1.1}, {"member": "3.92 nm, of Cu19", "r²SCAN": 1.53, "PBEsol": 1.6, "RPBE": 1.09}, {"member": "4.95 nm, of Cu24", "r²SCAN": 1.54, "PBEsol": 1.61, "RPBE": 1.09}], "agreement": {"margin": 0.03, "all methods": {"on_each_member's_sign": {"agree": 11, "disagree": 0}, "on_each_pair's_order": {"agree": 10, "disagree": 0, "too_close_to_tell": 45}}, "PBEsol against r²SCAN": {"on_each_member's_sign": {"agree": 11, "disagree": 0}, "on_each_pair's_order": {"agree": 10, "disagree": 0, "too_close_to_tell": 45}, "mean_difference": 0.0709, "mean_absolute_difference_as_percent_of_the_mean_size": 4.7, "mean_absolute_difference_in_changes_between_members_as_percent_of_their_mean_size": 4.7}, "RPBE against r²SCAN": {"on_each_member's_sign": {"agree": 11, "disagree": 0}, "on_each_pair's_order": {"agree": 10, "disagree": 0, "too_close_to_tell": 45}, "mean_difference": -0.448, "mean_absolute_difference_as_percent_of_the_mean_size": 29.5, "mean_absolute_difference_in_changes_between_members_as_percent_of_their_mean_size": 8.4}}}]}